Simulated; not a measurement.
{"title": "Ordered monolayers of R–SH (R = 11-hydroxyundecyl) on bare NiAl(110)", "method": "Plane-wave PAW DFT in VASP 6.6.1, at 0 K with no vibrations. rev-vdW-DF2 relaxed the structures, and r²SCAN+rVV10, optB88-vdW and BEEF-vdW are single points on those. The three vdW-DFs use VASP's recommended PAW datasets at 500 eV, and r²SCAN+rVV10 harder ones at 600 eV. The single points have real-space projectors, a dipole correction and on a metal a finer mesh of k-points than the relaxations. Smearing is Gaussian, of 0.15 eV on a metal and otherwise 0.03, and energies are extrapolated to none. At each density, rigid molecules with extended chains were packed from random starts, the learned potential PET-MAD-S with D3 relaxed and varied the best of those, and DFT relaxed the lowest few. The free molecule is the lowest of up to four conformers, with its chain extended.", "known_errors": "This kind of calculation missed our marks against measured monolayers, each of which was compared at its measured density, or else at the one with the lowest energy per molecule. For 33 layers the change of work function was off by 0.5 to 0.6 eV (69 to 87%, by the functional), mostly too negative, which is about as poor as guessing one value. Only 8 of those were measured from a clean face, and there rev-vdW-DF2 was off by 0.4 eV (56%). The tilts of 22 were off by 23° (109%), mostly too large. The thicknesses of 13 were off by 18%, and the densities of 18 by 19%, both mostly too small. The energies are unchecked. A second, harder search of 55 random layers found a packing over 0.1 eV lower for 3 of them, by up to 0.3 eV (16%). It moved their changes of work function, which depend strongly on the packing, by about 0.14 eV (12%) on average, and by up to 1.6 eV. Finer k-points moved 16 layers' energies by at most 0.02 eV (0.3% on average). The layer is a perfect crystal with at most three molecules in its cell, on a flat face. So small a cell can space the heads unevenly, which overstates a layer's crowding. A real layer has disordered chains, domains and pinholes, and may rebuild the face, as thiolates do on Cu, Ag and Au by binding adatoms. The search started from the stated form of the head, with acidic protons free to move, so another form may be lower. No barrier to forming the layer, or to its falling apart, was calculated. The energies leave out the entropy that a gas loses on binding, and any solvent, so they don't by themselves say which density forms. ", "face": {"name": "bare NiAl(110)", "made": "The slab was cut from the bulk crystal, with 4 atomic layers. The lowest 2 are held at the bulk's places. It keeps the lattice constants of r²SCAN+rVV10, and was relaxed again in each layer's own cell."}, "molecule": {"formula": "C₁₁H₂₄OS", "smiles": "SCCCCCCCCCCCO", "R": "11-hydroxyundecyl"}, "equation": "R–SH → RS* + ½ H₂", "notation": "* marks what is on the face, and a negative energy is downhill from the clean face and the gas. A tilt is from the face's normal, and the thickness runs from the clean face's highest atom to each molecule's highest, both other than H, and is averaged over the cell's molecules. The change of work function is that of the vacuum level over the face, against that under the slab.", "layers": [{"molecules_per_nm²": 4.33, "area_per_molecule_Å²": 23.1, "molecules_in_the_cell": 1, "k_points": "9×9", "energy_of_the_equation_per_molecule_eV": {"rev-vdW-DF2": -2.1, "r²SCAN+rVV10": -2.18, "optB88-vdW": -2.47, "BEEF-vdW": -1.48}, "energy_per_area_in_rev-vdW-DF2_eV_per_nm²": -9.1, "change_of_work_function_eV": {"rev-vdW-DF2": -1.11, "r²SCAN+rVV10": -1.23, "optB88-vdW": -1.07, "BEEF-vdW": -1.01}, "work_function_of_the_clean_slab_eV": {"rev-vdW-DF2": 4.95, "r²SCAN+rVV10": 4.9, "optB88-vdW": 4.92, "BEEF-vdW": 4.93}, "tilt_of_each_tail_degrees": [44], "thickness_Å": 12.5, "gauche_bonds_within_the_cell's_tails": 0, "each_molecule's_bonds_to_the_face_Å": ["S–Ni 2.27, S–Al 2.36"], "packings_relaxed_with_the_potential": 61, "DFT's_other_packings_above_it_eV_per_molecule": [0.02, 0.07]}, {"molecules_per_nm²": 3.46, "area_per_molecule_Å²": 28.9, "molecules_in_the_cell": 2, "k_points": "5×6", "energy_of_the_equation_per_molecule_eV": {"rev-vdW-DF2": -2.05, "r²SCAN+rVV10": -2.15, "optB88-vdW": -2.36, "BEEF-vdW": -1.52}, "energy_per_area_in_rev-vdW-DF2_eV_per_nm²": -7.1, "change_of_work_function_eV": {"rev-vdW-DF2": -1.48, "r²SCAN+rVV10": -1.62, "optB88-vdW": -1.45, "BEEF-vdW": -1.39}, "work_function_of_the_clean_slab_eV": {"rev-vdW-DF2": 4.89, "r²SCAN+rVV10": 4.86, "optB88-vdW": 4.88, "BEEF-vdW": 4.89}, "tilt_of_each_tail_degrees": [54, 54], "thickness_Å": 11.0, "gauche_bonds_within_the_cell's_tails": 0, "each_molecule's_bonds_to_the_face_Å": ["S–Ni 2.24, S–Al 2.35, S–Ni 2.67", "S–Ni 2.27, S–Ni 2.32, S–Al 2.64"], "packings_relaxed_with_the_potential": 80, "DFT's_other_packings_above_it_eV_per_molecule": [0.06, 0.08]}], "between_the_densities": {"molecules_per_nm²_with_the_lowest_energy_per_molecule": {"rev-vdW-DF2": 4.33, "r²SCAN+rVV10": 4.33, "optB88-vdW": 4.33, "BEEF-vdW": 3.46}, "one_density_is_within_0.05_eV_of_the_lowest_in_every_method": true, "energy_of_each_added_molecule_eV": {"from 3.46 to 4.33 per nm²": {"rev-vdW-DF2": -2.3, "r²SCAN+rVV10": -2.3, "optB88-vdW": -2.9, "BEEF-vdW": -1.3}}, "note": "An added molecule's energy is a small difference between two layers, which magnifies their errors several times."}, "structure_of_one_layer": {"molecules_per_nm²": 4.33, "cell_Å": [[-2.857, 4.041, 0.0], [-2.857, -4.041, 0.0], [0.0, 0.0, 42.0]], "atoms_Å": ["Ni -2.86 2.02 1.00 held", "Al -4.29 0.00 1.00 held", "Ni 0.00 0.00 3.02 held", "Al -1.43 -2.02 3.02 held", "Ni -2.89 -1.98 5.05", "Al -1.41 0.03 5.05", "Ni -2.90 0.03 6.92", "Al -1.43 2.12 7.25", "Ni -2.86 -2.02 1.00 held", "Al -1.43 0.00 1.00 held", "Ni -2.86 0.00 3.02 held", "Al -1.43 2.02 3.02 held", "Ni -2.81 2.06 5.09", "Al -4.31 0.05 5.04", "Ni -0.00 0.02 7.11", "Al -1.43 -2.00 7.06", "S -6.67 0.69 9.06", "C -5.50 1.52 10.24", "C -4.45 0.58 10.79", "C -3.67 1.23 11.93", "C -2.60 0.33 12.55", "C -1.90 0.98 13.75", "C -0.81 0.10 14.37", "C -0.15 0.72 15.59", "C 0.92 -0.17 16.23", "C 1.53 0.43 17.50", "C 2.69 -0.40 18.05", "C 3.31 0.22 19.29", "O 4.50 -0.46 19.73", "H -5.05 2.40 9.74", "H -6.15 1.90 11.05", "H -3.76 0.28 9.97", "H -4.93 -0.35 11.15", "H -3.20 2.16 11.56", "H -4.38 1.55 12.72", "H -3.06 -0.62 12.87", "H -1.85 0.06 11.78", "H -2.65 1.22 14.52", "H -1.46 1.94 13.44", "H -0.04 -0.13 13.60", "H -1.25 -0.88 14.65", "H -0.93 0.95 16.35", "H 0.30 1.69 15.32", "H 0.48 -1.16 16.46", "H 1.72 -0.36 15.48", "H 0.74 0.51 18.27", "H 1.88 1.45 17.29", "H 3.47 -0.51 17.28", "H 2.34 -1.42 18.29", "H 2.57 0.27 20.11", "H 3.63 1.26 19.08", "H 4.25 -1.35 20.02"]}, "run_times": ["rev-vdW-DF2 relaxation of a molecule in VASP, with the learned potential PET-MAD-S choosing the steps, 4 runs (37 atoms): 345 to 493 s each on 32 vCPUs (AMD EPYC, Intel Xeon).", "single points of a molecule in VASP, in rev-vdW-DF2, optB88-vdW, BEEF-vdW (37 atoms): 361 s on 32 vCPUs (AMD EPYC).", "single points of a molecule in VASP, in r²SCAN+rVV10 (37 atoms): 386 s on 32 vCPUs (Intel Xeon).", "rev-vdW-DF2 relaxation of a molecule in VASP, with the learned potential PET-MAD-S choosing the steps (2 atoms): 160 s on 8 vCPUs (AMD EPYC).", "single points of a molecule in VASP, in rev-vdW-DF2, optB88-vdW, BEEF-vdW (2 atoms): 206 s on 8 vCPUs (AMD EPYC).", "single points of a molecule in VASP, in r²SCAN+rVV10 (2 atoms): 183 s on 8 vCPUs (AMD EPYC).", "search over packings with the learned potential PET-MAD-S and D3 (52 atoms): 178 s on 16 vCPUs (AMD EPYC).", "rev-vdW-DF2 relaxation in VASP, with the learned potential PET-MAD-S choosing the steps, 6 runs (52 to 112 atoms): 1,239 to 8,048 s each on 32 vCPUs (AMD EPYC, Intel Xeon).", "rev-vdW-DF2 relaxation in VASP, with the learned potential PET-MAD-S choosing the steps, 5 runs (16 to 40 atoms): 409 to 1,778 s each on 16 vCPUs (AMD EPYC, Intel Xeon).", "single points in VASP, in rev-vdW-DF2, optB88-vdW, BEEF-vdW, 3 runs (52 to 112 atoms): 1,667 to 4,115 s each on 32 vCPUs (AMD EPYC, Intel Xeon).", "single points in VASP, in r²SCAN+rVV10, 4 runs (16 to 112 atoms): 2,711 to 14,028 s each on 32 vCPUs (AMD EPYC).", "single points in VASP, in rev-vdW-DF2, with spin, 2 runs (52 to 112 atoms): 655 to 1,412 s each on 32 vCPUs (Intel Xeon).", "single points in VASP, in rev-vdW-DF2, optB88-vdW, BEEF-vdW, 3 runs (16 to 40 atoms): 1,875 to 3,992 s each on 16 vCPUs (AMD EPYC).", "search over packings with the learned potential PET-MAD-S and D3 (112 atoms): 457 s on 32 vCPUs (Intel Xeon)."]}